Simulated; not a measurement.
{"property": "energy of slip along a plane", "host": "NbP", "host_structure": "NbAs-type", "slip": "slip by [1 -1 0] on (1 1 2)", "series": ["The slip by [1 -1 0] on (1 1 2) in NbAs-type crystals", "Slip in NbAs-type NbP"], "definition": "It's the generalised stacking-fault energy: the excess over the perfect crystal, for each unit of area, as the crystal above a plane slips on that below. Its highest value is the unstable fault energy, and isn't a dislocation's Peierls barrier. On the straight path the atoms and the cell relax only along the normal. Its second half mirrors its first. On the free path they also relax sideways, at right angles to the vector. No atom relaxes along the vector, and the plane keeps its smallest cell, so a lower route may exist. This slip was chosen for its wide gap and short vector, and needn't be one that the crystal uses. Where the plane has unlike gaps between its layers of atoms, the curve is for one of them, which the structure shows.", "method": "r²SCAN, with plane waves and PAW, in a leaning periodic cell of 40 atoms with no vacuum, and one slip plane in its 22 Å. The learned potential PET-MAD mapped 187 shifts, up to 1.6 Å to either side of the straight path, in each of 2 gaps between atomic planes, and chose the gap. Its lowest route gave the free path's starts. The plane waves faded out smoothly about a cutoff of 330 eV, with Gaussian smearing of 0.2 eV, and energies are taken to zero width. It was relaxed on 7×6×1 (generalised) k-points, and its energy is on 12×9×2 (generalised). The DFT code's search for lower electronic states ran on each final structure, on the coarser mesh, and included magnetic ones. PBEsol, RPBE and LDA repeated the highest points as single points on r²SCAN's structures, at 300, 300 and 300 eV. The structures were scaled by 0.992 for PBEsol, 1.006 for RPBE and 0.987 for LDA, which brings the pure host to that functional's own volume. There is no spin–orbit coupling, and no vibration or temperature. Neighbours are listed out to 3.10 Å, or to 1.22 times the nearest one's distance if that is more.", "known_errors": "The energy of slip hasn't been checked against measurements. Cells half as long again moved six curves' tops by 0.3% on average. A search on a wider grid, with about four times the points, found no lower unbroken path for any of 20 curves drawn at random.", "geometry_r2SCAN": {"vector_in_the_printed_cells_ang": [4.724, 0.0, 0.0], "its_length_ang": 4.724, "gap_between_the_atomic_planes_ang": 1.821}, "straight_path": {"highest_energy_mJ_per_m2": {"r2SCAN": 3018, "PBEsol": 2973, "RPBE": 2732, "LDA": 3029}, "agreement": "The methods agree on the sign. They span 297, or 10% of their mean size.", "its_share_of_the_vector": 0.5, "steepest_slope_r2SCAN_GPa": 24.78, "curve_r2SCAN": {"share_of_the_vector": [0.062, 0.125, 0.188, 0.25, 0.312, 0.375, 0.438, 0.5], "energy_mJ_per_m2": [217, 789, 1506, 2126, 2514, 2753, 2944, 3018], "restoring_stress_GPa": [14.16, 23.11, 23.42, 17.01, 9.51, 7.24, 4.71, 0.0], "expansion_along_the_normal_ang": [0.01, 0.05, 0.11, 0.16, 0.19, 0.24, 0.34, 0.39], "shortest_distance_across_the_plane_ang": ["Nb–P 2.47", "Nb–P 2.45", "Nb–P 2.46", "Nb–P 2.48", "Nb–P 2.50", "P–P 2.50", "P–P 2.60", "P–P 2.68"]}, "at_the_highest_point_r2SCAN": {"on_the_coarser_mesh_mJ_per_m2": 3011, "nearest_inequivalent_atoms": [{"element": "Nb", "height_ang": -3.22, "neighbours_ang": "1 P at 2.499, 1 P at 2.505, 1 P at 2.543, 2 P at 2.548, 1 P at 2.559", "bader_charge_e": 1.24}, {"element": "P", "height_ang": -1.46, "neighbours_ang": "1 Nb at 2.499, 1 Nb at 2.505, 1 Nb at 2.544, 2 Nb at 2.550, 1 P at 2.678", "bader_charge_e": -1.07}, {"element": "Nb", "height_ang": -1.06, "neighbours_ang": "2 P at 2.545, 2 P at 2.550, 1 P at 2.766, 1 Nb at 2.809", "bader_charge_e": 1.05}, {"element": "P", "height_ang": 1.06, "neighbours_ang": "1 Nb at 2.570, 2 Nb at 2.576, 1 Nb at 2.613, 1 P at 2.678, 1 Nb at 2.766", "bader_charge_e": -1.04}, {"element": "Nb", "height_ang": 1.6, "neighbours_ang": "1 P at 2.492, 1 P at 2.498, 1 P at 2.570, 2 P at 2.576, 1 Nb at 2.809", "bader_charge_e": 1.07}, {"element": "P", "height_ang": 3.35, "neighbours_ang": "1 Nb at 2.492, 1 Nb at 2.498, 2 Nb at 2.536, 2 Nb at 2.540", "bader_charge_e": -1.25}], "cell_ang": [[4.724, 0.0, 0.0], [0.0, 6.192, 0.0], [-2.362, 2.817, 22.222]], "atoms_ang": ["P 2.362 2.679 0.968", "P 3.543 5.775 0.968", "Nb 0.000 1.802 1.330", "Nb 1.181 4.898 1.330", "P 0.000 3.580 3.149", "P 1.181 0.484 3.149", "Nb 2.362 2.703 3.514", "Nb 3.543 5.799 3.514", "P 2.362 4.481 5.335", "P 3.543 1.385 5.335", "Nb 0.000 3.604 5.691", "Nb 1.181 6.700 5.691", "P 0.000 5.382 7.510", "P 1.181 2.286 7.510", "Nb 2.362 4.505 7.894", "Nb 3.543 1.409 7.894", "P 2.362 6.283 9.659", "P 3.543 3.187 9.659", "Nb 0.000 5.406 10.055", "Nb 1.181 2.310 10.055", "P 2.362 7.184 12.181", "P -1.181 4.088 12.181", "Nb 0.000 6.307 12.716", "Nb 1.181 3.211 12.716", "P 0.000 1.893 14.470", "P 1.181 4.989 14.470", "Nb 2.362 7.208 14.794", "Nb -1.181 4.112 14.794", "P 2.362 2.794 16.636", "P -1.181 5.890 16.636", "Nb 0.000 8.109 17.008", "Nb 1.181 5.013 17.008", "P 0.000 3.695 18.824", "P 1.181 6.791 18.824", "Nb 2.362 2.818 19.184", "Nb -1.181 5.914 19.184", "P 2.362 4.596 21.006", "P -1.181 7.692 21.006", "Nb 0.000 3.719 21.369", "Nb 1.181 6.815 21.369"]}}, "free_path": "It leapt 1.1 Å sideways between two points, past a ridge that wasn't calculated, so it gives no barrier.", "perfect_crystal_r2SCAN": {"space_group": "I4_1md (109)", "unstrained_cell_to_which_the_indices_refer": {"a_ang": 3.34, "b_ang": 3.34, "c_ang": 11.447, "alpha": 90.0, "beta": 90.0, "gamma": 90.0}, "bulk_modulus_at_fixed_shape_and_sites_GPa": 197, "atoms": [{"element": "P", "neighbours_ang": "2 Nb at 2.539, 4 Nb at 2.545", "bader_charge_e": -1.24}, {"element": "Nb", "neighbours_ang": "2 P at 2.539, 4 P at 2.545", "bader_charge_e": 1.24}]}, "run_times": ["r²SCAN relaxation of the perfect crystal, in the DFT code (4 atoms): 102 s on 8 vCPUs (AMD EPYC).", "a search of paths of slip on the learned potential PET-MAD (24 atoms): 95 s on 16 vCPUs (Intel Xeon).", "r²SCAN single points of the perfect crystal, in the DFT code (40 atoms): 409 s on 8 vCPUs (AMD EPYC 9755).", "r²SCAN relaxations and single points along a slip, in the DFT code, 24 runs (40 atoms): 174 to 1,301 s each on 16 vCPUs (AMD EPYC, AMD EPYC 9755, Intel Xeon).", "PBEsol search for the perfect crystal's volume, in the DFT code (4 atoms): 41 s on 8 vCPUs (AMD EPYC).", "PBEsol single points on r²SCAN's structures, in the DFT code (40 atoms): 419 s on 16 vCPUs (Intel Xeon).", "RPBE search for the perfect crystal's volume, in the DFT code (4 atoms): 40 s on 8 vCPUs (AMD EPYC).", "RPBE single points on r²SCAN's structures, in the DFT code (40 atoms): 596 s on 16 vCPUs (Intel Xeon).", "LDA search for the perfect crystal's volume, in the DFT code (4 atoms): 32 s on 8 vCPUs (AMD EPYC).", "LDA single points on r²SCAN's structures, in the DFT code (40 atoms): 382 s on 16 vCPUs (AMD EPYC)."]}